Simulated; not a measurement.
{"series": "Mo clusters on bare Si₀.₅Ge₀.₅(100), with buckled dimers (p(2×2))", "what_changes": "the number of atoms", "about": "These values are gathered from the members' own records, and the series may have further members that aren't given here. A pair of members is compared in the methods that have both. The methods disagree on it if two put it in opposite orders, each by more than any stated margin, and it's otherwise too close to tell if one is within that margin. Signs are counted likewise. A percentage is null where the mean size is within the margin. Agreement between methods doesn't show that they're right.", "quantities": [{"quantity": "heaped less flat, for the whole cluster (positive if flat is lower), in eV", "methods_and_checks": ["Slab DFT in our DFT code, on the lowest flat and heaped clusters that a search with learned potentials and DFT found. Each semilocal method relaxed those, and any hybrid's or VASP's values are single points. A positive binding is a gain. One that breaks or much stretches a bond of the slab counts as reacted, and is used only where no other was found, or where most clusters react. A cluster is heaped if an atom sits on top of others, or stands over 1.2 Å above one and clearly further from the slab, so an upright one counts. Any other is called flat, and can be tilted, puckered or even three-dimensional. Either may be a saddle. This method missed our own marks against measurements. In r²SCAN+rVV10, dimers' binding on metals had a median error of 47% (0.09 eV; always guessing the measured median gives 34%), too strong in 6 of 14, with the right sign in 10 of 11 changes over 0.1 eV. Lone atoms' binding, nearly all on metals, had a median error of 26% (0.53 eV; always guessing the measured median gives 15%), too strong in 21 of 26, with the right sign in 48 of 62 changes over 0.1 eV. Whether the flat cluster of six is the lower gave the observed wetting in 50 of 59 pairs, and wrongly said 'wets' in 9 and 'does not wet' in 0, while guessing that metals alone are wetted gets 50. No nitride, silica or passivated face was among these. The search can miss a form's lowest cluster, and the slab, its mesh or a sheet's cell can be too small. A search of twice the effort from another seed, on 25 random pairs whose surface mostly stays intact, ended over 0.1 eV lower for 8 of 129 structures and as much higher for 1 (by at most 1.2 eV, or 11% of that one's binding against free atoms). It found 6 forms that the first hadn't, and missed 3. With a denser mesh (and a metal one layer thicker) or a wider sheet, the binding per atom of 12 clusters of four against free atoms moved by at most 0.09 eV (2%). Heaped less flat moved by at most 0.11 eV (10% of its mean size), but for one case whose new search missed the lowest heap, by 2.0 eV."], "members": [{"member": "2 atoms", "note": "A reacted structure lies 0.7 eV lower in r²SCAN+rVV10. Its own record lists doubts.", "r²SCAN+rVV10": 1.06, "PBEsol": 1.22, "rev-vdW-DF2": 1.05, "HSE06+D3(BJ)": 0.86}, {"member": "3 atoms", "note": "Its flat form's atoms differ in height by 1.4 Å, so that form isn't a level layer. A reacted structure lies 0.6 eV lower in r²SCAN+rVV10. Its own record lists doubts.", "r²SCAN+rVV10": -0.25, "PBEsol": -0.35, "rev-vdW-DF2": -0.45}, {"member": "5 atoms", "note": "Its flat form's atoms differ in height by 1.3 Å, so that form isn't a level layer. Its heaped form reaches 1.1 Å deeper than the flat one, into the surface or a hollow of it, and so isn't a mound on top. A reacted structure lies 1.4 eV lower in r²SCAN+rVV10. Its own record lists doubts.", "r²SCAN+rVV10": -1.09}, {"member": "6 atoms", "note": "Its flat form's atoms differ in height by 1.3 Å, so that form isn't a level layer. Its heaped form reaches 2.1 Å deeper than the flat one, into the surface or a hollow of it, and so isn't a mound on top. A reacted structure lies 1.2 eV lower in r²SCAN+rVV10. Its own record lists doubts.", "r²SCAN+rVV10": -1.54, "PBEsol": -2.01, "rev-vdW-DF2": -1.64, "HSE06+D3(BJ)": -1.77}], "agreement": {"margin": 0.05, "all methods": {"on_each_member's_sign": {"agree": 3, "disagree": 0}, "on_each_pair's_order": {"agree": 3, "disagree": 0}}, "PBEsol against r²SCAN+rVV10": {"on_each_member's_sign": {"agree": 3, "disagree": 0}, "on_each_pair's_order": {"agree": 3, "disagree": 0}, "mean_difference": -0.137, "mean_absolute_difference_as_percent_of_the_mean_size": 25.6, "mean_absolute_difference_in_changes_between_members_as_percent_of_their_mean_size": 24.2}, "rev-vdW-DF2 against r²SCAN+rVV10": {"on_each_member's_sign": {"agree": 3, "disagree": 0}, "on_each_pair's_order": {"agree": 3, "disagree": 0}, "mean_difference": -0.103, "mean_absolute_difference_as_percent_of_the_mean_size": 10.9, "mean_absolute_difference_in_changes_between_members_as_percent_of_their_mean_size": 7.3}, "HSE06+D3(BJ) against r²SCAN+rVV10": {"on_each_member's_sign": {"agree": 2, "disagree": 0}, "on_each_pair's_order": {"agree": 1, "disagree": 0}, "mean_difference": -0.215, "mean_absolute_difference_as_percent_of_the_mean_size": 16.5, "mean_absolute_difference_in_changes_between_members_as_percent_of_their_mean_size": 1.2}}}, {"quantity": "binding of the last atom, against a lone adatom, in eV", "methods_and_checks": ["Slab DFT in our DFT code, on the lowest flat and heaped clusters that a search with learned potentials and DFT found. Each semilocal method relaxed those, and any hybrid's or VASP's values are single points. A positive binding is a gain. One that breaks or much stretches a bond of the slab counts as reacted, and is used only where no other was found, or where most clusters react. A cluster is heaped if an atom sits on top of others, or stands over 1.2 Å above one and clearly further from the slab, so an upright one counts. Any other is called flat, and can be tilted, puckered or even three-dimensional. Either may be a saddle. This method missed our own marks against measurements. In r²SCAN+rVV10, dimers' binding on metals had a median error of 47% (0.09 eV; always guessing the measured median gives 34%), too strong in 6 of 14, with the right sign in 10 of 11 changes over 0.1 eV. Lone atoms' binding, nearly all on metals, had a median error of 26% (0.53 eV; always guessing the measured median gives 15%), too strong in 21 of 26, with the right sign in 48 of 62 changes over 0.1 eV. Whether the flat cluster of six is the lower gave the observed wetting in 50 of 59 pairs, and wrongly said 'wets' in 9 and 'does not wet' in 0, while guessing that metals alone are wetted gets 50. No nitride, silica or passivated face was among these. The search can miss a form's lowest cluster, and the slab, its mesh or a sheet's cell can be too small. A search of twice the effort from another seed, on 25 random pairs whose surface mostly stays intact, ended over 0.1 eV lower for 8 of 129 structures and as much higher for 1 (by at most 1.2 eV, or 11% of that one's binding against free atoms). It found 6 forms that the first hadn't, and missed 3. With a denser mesh (and a metal one layer thicker) or a wider sheet, the binding per atom of 12 clusters of four against free atoms moved by at most 0.09 eV (2%). Heaped less flat moved by at most 0.11 eV (10% of its mean size), but for one case whose new search missed the lowest heap, by 2.0 eV."], "members": [{"member": "2 atoms", "note": "A reacted structure lies 0.7 eV lower in r²SCAN+rVV10. Its own record lists doubts.", "r²SCAN+rVV10": 0.95, "rev-vdW-DF2": 1.05, "HSE06+D3(BJ)": 1.25}, {"member": "3 atoms", "note": "Its flat form's atoms differ in height by 1.4 Å, so that form isn't a level layer. A reacted structure lies 0.6 eV lower in r²SCAN+rVV10. Its own record lists doubts.", "r²SCAN+rVV10": 0.69, "rev-vdW-DF2": 1.28}, {"member": "6 atoms", "note": "Its flat form's atoms differ in height by 1.3 Å, so that form isn't a level layer. Its heaped form reaches 2.1 Å deeper than the flat one, into the surface or a hollow of it, and so isn't a mound on top. A reacted structure lies 1.2 eV lower in r²SCAN+rVV10. Its own record lists doubts.", "r²SCAN+rVV10": 0.87}], "agreement": {"margin": 0.05, "all methods": {"on_each_member's_sign": {"agree": 2, "disagree": 0}, "on_each_pair's_order": {"agree": 0, "disagree": 1}}, "rev-vdW-DF2 against r²SCAN+rVV10": {"on_each_member's_sign": {"agree": 2, "disagree": 0}, "on_each_pair's_order": {"agree": 0, "disagree": 1}, "mean_difference": 0.345, "mean_absolute_difference_as_percent_of_the_mean_size": 42.1, "mean_absolute_difference_in_changes_between_members_as_percent_of_their_mean_size": 188.5}}}, {"quantity": "energy per atom over the bulk metal, in eV", "methods_and_checks": ["Slab DFT in our DFT code, on the lowest flat and heaped clusters that a search with learned potentials and DFT found. Each semilocal method relaxed those, and any hybrid's or VASP's values are single points. A positive binding is a gain. One that breaks or much stretches a bond of the slab counts as reacted, and is used only where no other was found, or where most clusters react. A cluster is heaped if an atom sits on top of others, or stands over 1.2 Å above one and clearly further from the slab, so an upright one counts. Any other is called flat, and can be tilted, puckered or even three-dimensional. Either may be a saddle. This method missed our own marks against measurements. In r²SCAN+rVV10, dimers' binding on metals had a median error of 47% (0.09 eV; always guessing the measured median gives 34%), too strong in 6 of 14, with the right sign in 10 of 11 changes over 0.1 eV. Lone atoms' binding, nearly all on metals, had a median error of 26% (0.53 eV; always guessing the measured median gives 15%), too strong in 21 of 26, with the right sign in 48 of 62 changes over 0.1 eV. Whether the flat cluster of six is the lower gave the observed wetting in 50 of 59 pairs, and wrongly said 'wets' in 9 and 'does not wet' in 0, while guessing that metals alone are wetted gets 50. No nitride, silica or passivated face was among these. The search can miss a form's lowest cluster, and the slab, its mesh or a sheet's cell can be too small. A search of twice the effort from another seed, on 25 random pairs whose surface mostly stays intact, ended over 0.1 eV lower for 8 of 129 structures and as much higher for 1 (by at most 1.2 eV, or 11% of that one's binding against free atoms). It found 6 forms that the first hadn't, and missed 3. With a denser mesh (and a metal one layer thicker) or a wider sheet, the binding per atom of 12 clusters of four against free atoms moved by at most 0.09 eV (2%). Heaped less flat moved by at most 0.11 eV (10% of its mean size), but for one case whose new search missed the lowest heap, by 2.0 eV."], "members": [{"member": "2 atoms", "note": "A reacted structure lies 0.7 eV lower in r²SCAN+rVV10. Its own record lists doubts.", "r²SCAN+rVV10": 1.66, "PBEsol": 1.71, "rev-vdW-DF2": 1.75}, {"member": "3 atoms", "note": "Its flat form's atoms differ in height by 1.4 Å, so that form isn't a level layer. A reacted structure lies 0.6 eV lower in r²SCAN+rVV10. Its own record lists doubts.", "r²SCAN+rVV10": 1.59, "PBEsol": 1.5, "rev-vdW-DF2": 1.5}, {"member": "5 atoms", "note": "Its flat form's atoms differ in height by 1.3 Å, so that form isn't a level layer. Its heaped form reaches 1.1 Å deeper than the flat one, into the surface or a hollow of it, and so isn't a mound on top. A reacted structure lies 1.4 eV lower in r²SCAN+rVV10. Its own record lists doubts.", "r²SCAN+rVV10": 1.51}, {"member": "6 atoms", "note": "Its flat form's atoms differ in height by 1.3 Å, so that form isn't a level layer. Its heaped form reaches 2.1 Å deeper than the flat one, into the surface or a hollow of it, and so isn't a mound on top. A reacted structure lies 1.2 eV lower in r²SCAN+rVV10. Its own record lists doubts.", "r²SCAN+rVV10": 1.47, "PBEsol": 1.38, "rev-vdW-DF2": 1.37}], "agreement": {"margin": 0.04, "all methods": {"on_each_member's_sign": {"agree": 3, "disagree": 0}, "on_each_pair's_order": {"agree": 3, "disagree": 0}}, "PBEsol against r²SCAN+rVV10": {"on_each_member's_sign": {"agree": 3, "disagree": 0}, "on_each_pair's_order": {"agree": 3, "disagree": 0}, "mean_difference": -0.0433, "mean_absolute_difference_as_percent_of_the_mean_size": 4.9, "mean_absolute_difference_in_changes_between_members_as_percent_of_their_mean_size": 73.7}, "rev-vdW-DF2 against r²SCAN+rVV10": {"on_each_member's_sign": {"agree": 3, "disagree": 0}, "on_each_pair's_order": {"agree": 3, "disagree": 0}, "mean_difference": -0.0333, "mean_absolute_difference_as_percent_of_the_mean_size": 5.9, "mean_absolute_difference_in_changes_between_members_as_percent_of_their_mean_size": 100.0}}}]}